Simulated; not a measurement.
{"subject": "Diffusion of Ti along the (21-31) twin boundary of Ru (hcp)", "series": ["Solutes and the host's own atoms diffusing along the (21-31) twin boundary of Ru (hcp), in which the moving element changes", "Diffusion of Ti along grain boundaries of Ru (hcp), in which the boundary changes", "Diffusion of Ti along the (21-31) twin boundary of metals, in which the host changes"], "method": "Plane-wave PAW r²SCAN, at a cutoff of 450 eV, with no spin–orbit coupling, zero-point energy, tunnelling or entropy. The periodic cell has 168 sites and one defect, 8.9 Å from its images. Its size is fixed, as are the atoms at its second boundary, 12.4 Å away. The perfect crystal's cell has 96 sites, and meshes that are about as dense. A learned potential proposed the defect's forms and the hops between them, some of several atoms at once, within about 4.5 Å of the boundary. An optimiser of ours then relaxed on r²SCAN's forces the forms that might be lowest, and the forms and saddles of the lowest routes, aiming at 0.03 eV/Å, on 4 k-points and with a Gaussian smearing of 0.25 eV. Those runs had no spin. It passed by those of the host's hops that the potential, corrected by the case's DFT results, put about 0.3 eV or more under their route's top. For some lesser hop it found only a path that stays under the route's top, and no saddle. Hops in which atoms pass from site to site in a ring round the cell were left out. Each relaxed hop was traced from end to end, in steps that move no atom by more than about 1 Å, so a short one may have no points but its ends and its top. No frequencies were calculated. Each energy is a single point on 25 k-points, with a search for lower electronic states, extrapolated from a smearing of 0.15 eV. There the program solves a few k-points and interpolates to the rest, and the search's trials take a coarser mesh. The other methods are such single points on r²SCAN's deciding structures, on 25 k-points, scaled to their own volume of Ru: PBEsol (360 eV, lengths × 0.9954) and RPBE (360 eV, lengths × 1.0116). Lengths, charges and moments are r²SCAN's. A route is a chain of hops that carries Ti on without end, at least partly along the named direction, and its migration barrier is its highest point over that defect's lowest form. A guest and its vacancy or extra atom travel together, within about half the cell's width, so routes on which they part are left out. Each activation energy counts from the lowest state in its own cell, so where the boundary binds the mover it can have a higher one than the crystal and still carry more. An activation energy adds the cost of forming that defect from the lowest state of Ti in the same cell, with the host's atoms taken from or given to the perfect crystal.", "known_errors": "In random cases without a gap, a second search, twice as hard and on another potential, changed the easiest direction's value by 0.03 eV on average (2% of the mean value), and by over 0.1 eV in 4 of 32, and the other direction's by 0.02 eV on average (1% of the mean value), and by over 0.1 eV in 3 of 32. In tests, mostly of metals' grain boundaries, a new search in a cell of about twice the area changed the easiest direction's value by 0.15 eV on average (8% of the mean value), and by over 0.1 eV in 7 of 12, and the other direction's by 0.13 eV on average (6% of the mean value), and by over 0.1 eV in 3 of 11. One ordered boundary or interface at 0 K isn't a real one, which is more disordered and has many routes.", "lab_check": "This sort missed its lab check, of activation energies in metals. Differences between guests in one metal were off by 0.41 eV, or 148% of their measured size. Differences between metals' self-diffusion were off by 0.50 eV, or 54% of their measured size. Most guests' measurements are of the triple product, which includes segregation, and were compared with the route's top over the guest in the perfect crystal. The median of three of our higher-energy boundaries stood for a polycrystal. Each was taken in its easiest direction, though a real polycrystal needs the harder ones too.", "clean_boundary": {"method": "r²SCAN", "crystal": "hcp", "disorientation_deg": 31.92, "energy_J_m2": 1.965, "excess_volume_A": 0.3, "work_of_separation_J_m2": 5.08, "roomiest_hole_radius_A": 2.09, "roomiest_hole_radius_in_the_bulk_A": 1.89, "repeat_in_coincidence_cells": 1, "found_by": "A search of 1,665 trials on interatomic potentials, ranked by the learned PET-MAD, varied the grains' slide, the boundary's number of atoms and its repeat, at the crystal's composition. r²SCAN relaxed the lowest candidates, and this is the lowest of those that ended soundly, or the simplest that ties with it."}, "doubts": ["Some of these results are doubtful; see the notes after them."], "in_the_perfect_crystal": [{"defect": "Ti on a site", "searched": {"PET-MAD": {"starts": 5, "forms": 1}, "r²SCAN": {"forms": 1}}, "forms": [{"form": "A", "Ti": {"neighbours_A": {"Ru": [2.66, 2.66, 2.66, 2.66, 2.66, 2.66, 2.72, 2.73, 2.73, 2.73, 2.73, 2.73]}, "next_atom_beyond_those_A": 3.77, "Voronoi_volume_A3": 13.8, "from_the_nearest_Ru_site_A": 0.0, "Bader_charge_e": 1.45}, "over_the_lowest_form_eV": {"r²SCAN": 0.0}}], "lowest_form_over_the_lowest_state_of_Ti_here_eV": {"r²SCAN": 0.0, "PBEsol": 0.0, "RPBE": 0.0}}, {"defect": "Ti in place of Ru, with one Ru vacancy", "searched": {"PET-MAD": {"starts": 40, "forms": 15, "paths": 51}, "r²SCAN": {"forms": 9, "paths": 2, "further_tops_looked_at": 6}}, "forms": [{"form": "A", "Ti": {"neighbours_A": {"Ru": [2.61, 2.61, 2.65, 2.65, 2.72, 2.72, 2.72, 2.75, 2.75, 2.78, 2.78]}, "next_atom_beyond_those_A": 3.67, "Voronoi_volume_A3": 15.2, "from_the_nearest_Ru_site_A": 0.13, "Bader_charge_e": 1.45}, "emptiest_Ru_site_before_it_was_emptied": {"neighbours_A": {"Ru": [2.64, 2.64, 2.64, 2.64, 2.64, 2.64, 2.7, 2.7, 2.7, 2.7, 2.7, 2.7]}, "next_atom_beyond_those_A": 3.78, "Voronoi_volume_A3": 13.5}, "nearest_atom_to_that_site_now_A": 2.51, "Ti_to_that_A": 2.51, "over_the_lowest_form_eV": {"r²SCAN": 0.0}}, {"form": "B", "Ti": {"neighbours_A": {"Ru": [2.62, 2.62, 2.65, 2.67, 2.67, 2.7, 2.71, 2.71, 2.76, 2.8, 2.87]}, "next_atom_beyond_those_A": 3.66, "Voronoi_volume_A3": 15.2, "from_the_nearest_Ru_site_A": 0.13, "Bader_charge_e": 1.44}, "emptiest_Ru_site_before_it_was_emptied": {"neighbours_A": {"Ru": [2.64, 2.64, 2.64, 2.64, 2.64, 2.64, 2.7, 2.7, 2.7, 2.7, 2.7, 2.7]}, "next_atom_beyond_those_A": 3.78, "Voronoi_volume_A3": 13.5}, "nearest_atom_to_that_site_now_A": 2.58, "Ti_to_that_A": 2.58, "over_the_lowest_form_eV": {"r²SCAN": 0.07}}, {"form": "C", "Ti": {"neighbours_A": {"Ru": [2.66, 2.66, 2.66, 2.66, 2.67, 2.67, 2.72, 2.72, 2.72, 2.72, 2.72, 2.73]}, "next_atom_beyond_those_A": 3.77, "Voronoi_volume_A3": 13.8, "from_the_nearest_Ru_site_A": 0.0, "Bader_charge_e": 1.46}, "emptiest_Ru_site_before_it_was_emptied": {"neighbours_A": {"Ru": [2.64, 2.64, 2.64, 2.64, 2.64, 2.64, 2.7, 2.7, 2.7, 2.7, 2.7, 2.7]}, "next_atom_beyond_those_A": 3.78, "Voronoi_volume_A3": 13.5}, "nearest_atom_to_that_site_now_A": 2.6, "Ti_to_that_A": 6.58, "over_the_lowest_form_eV": {"r²SCAN": 0.07}}, {"form": "D", "Ti": {"neighbours_A": {"Ru": [2.66, 2.66, 2.66, 2.66, 2.66, 2.66, 2.71, 2.71, 2.72, 2.72, 2.74, 2.74]}, "next_atom_beyond_those_A": 3.77, "Voronoi_volume_A3": 13.8, "from_the_nearest_Ru_site_A": 0.01, "Bader_charge_e": 1.45}, "emptiest_Ru_site_before_it_was_emptied": {"neighbours_A": {"Ru": [2.64, 2.64, 2.64, 2.64, 2.64, 2.64, 2.7, 2.7, 2.7, 2.7, 2.7, 2.7]}, "next_atom_beyond_those_A": 3.78, "Voronoi_volume_A3": 13.5}, "nearest_atom_to_that_site_now_A": 2.61, "Ti_to_that_A": 4.69, "over_the_lowest_form_eV": {"r²SCAN": 0.08}}], "lowest_form_over_the_lowest_state_of_Ti_here_eV": {"r²SCAN": 2.77, "PBEsol": 2.97, "RPBE": 2.6}, "main_hops": [{"hop": 1, "between_forms": ["A", "A"], "atoms_that_move_A": [["Ti", 2.38]], "Ti_at_the_top": {"neighbours_A": {"Ru": [2.43, 2.44, 2.44, 2.44]}, "next_atom_beyond_those_A": 2.99, "Voronoi_volume_A3": 17.2, "Bader_charge_e": 1.43}, "top_over_its_two_ends_eV": {"r²SCAN": [0.69, 0.69]}, "top_over_the_lowest_form_eV": {"r²SCAN": 0.69}}, {"hop": 2, "between_forms": ["A", "B"], "atoms_that_move_A": [["Ru", 2.65]], "Ru_at_the_top": {"neighbours_A": {"Ti": [2.38], "Ru": [2.44, 2.48, 2.5]}, "next_atom_beyond_those_A": 2.92, "Voronoi_volume_A3": 17.2, "Bader_charge_e": -0.14}, "top_over_its_two_ends_eV": {"r²SCAN": [2.29, 2.22]}, "top_over_the_lowest_form_eV": {"r²SCAN": 2.29}}], "lowest_route_in_any_direction": {"hops_in_a_repeat": 6, "repeat_A": 4.26, "highest_hop": 2, "migration_barrier_eV": {"r²SCAN": 2.29, "PBEsol": 2.35, "RPBE": 2.13}}}, {"defect": "Ti as an interstitial, or on a site beside an interstitial Ru atom", "not_calculated": "The learned potential put this defect's forms, and any routes that it found, over 1 eV above another's."}], "at_the_boundary": [{"defect": "Ti on a site", "searched": {"PET-MAD": {"starts": 36, "forms": 20}, "r²SCAN": {"forms": 1}}, "forms": [{"form": "A", "Ti": {"height_A": 0.53, "neighbours_A": {"Ru": [2.49, 2.5, 2.64, 2.75, 2.77, 2.8, 2.86, 2.86, 2.97, 3.0]}, "next_atom_beyond_those_A": 3.2, "Voronoi_volume_A3": 16.2, "from_the_nearest_Ru_site_A": 0.11, "Bader_charge_e": 1.46}, "over_the_lowest_form_eV": {"r²SCAN": 0.0}}], "lowest_form_over_the_lowest_state_of_Ti_here_eV": {"r²SCAN": 0.0, "PBEsol": 0.0, "RPBE": 0.0}}, {"defect": "Ti in place of Ru, with one Ru vacancy", "searched": {"PET-MAD": {"starts": 292, "forms": 271, "paths": 640}, "r²SCAN": {"forms": 32, "paths": 26, "further_tops_looked_at": 23}}, "forms": [{"form": "A", "Ti": {"height_A": 0.36, "neighbours_A": {"Ru": [2.67, 2.68, 2.72, 2.74, 2.8, 2.8, 2.87, 3.0, 3.06, 3.16, 3.22, 3.26]}, "next_atom_beyond_those_A": 3.48, "Voronoi_volume_A3": 17.9, "from_the_nearest_Ru_site_A": 0.65, "Bader_charge_e": 1.48}, "emptiest_Ru_site_before_it_was_emptied": {"height_A": 1.34, "neighbours_A": {"Ru": [2.33, 2.57, 2.59, 2.59, 2.59, 2.6, 2.64, 2.67, 2.72, 2.83]}, "next_atom_beyond_those_A": 3.66, "Voronoi_volume_A3": 13.8}, "nearest_atom_to_that_site_now_A": 1.72, "Ti_to_that_A": 1.72, "over_the_lowest_form_eV": {"r²SCAN": 0.0}}, {"form": "B", "Ti": {"height_A": 1.29, "neighbours_A": {"Ru": [2.63, 2.64, 2.71, 2.72, 2.73, 2.77, 2.85, 2.86, 3.04, 3.05]}, "next_atom_beyond_those_A": 3.37, "Voronoi_volume_A3": 17.4, "from_the_nearest_Ru_site_A": 0.33, "Bader_charge_e": 1.46}, "emptiest_Ru_site_before_it_was_emptied": {"height_A": 0.57, "neighbours_A": {"Ru": [2.47, 2.59, 2.6, 2.6, 2.64, 2.66, 2.71, 2.72, 2.72, 2.79]}, "next_atom_beyond_those_A": 3.33, "Voronoi_volume_A3": 14.7}, "nearest_atom_to_that_site_now_A": 2.34, "Ti_to_that_A": 2.48, "over_the_lowest_form_eV": {"r²SCAN": 0.76}}, {"form": "C", "Ti": {"height_A": 0.97, "neighbours_A": {"Ru": [2.44, 2.5, 2.52, 2.54, 2.58, 2.79, 2.94, 3.08]}, "next_atom_beyond_those_A": 3.13, "Voronoi_volume_A3": 15.8, "from_the_nearest_Ru_site_A": 0.69, "Bader_charge_e": 1.41}, "emptiest_Ru_site_before_it_was_emptied": {"height_A": 1.69, "neighbours_A": {"Ru": [2.47, 2.57, 2.58, 2.6, 2.6, 2.6, 2.61, 2.65, 2.67, 2.7, 2.91]}, "next_atom_beyond_those_A": 3.65, "Voronoi_volume_A3": 13.3}, "nearest_atom_to_that_site_now_A": 2.07, "Ti_to_that_A": 2.07, "over_the_lowest_form_eV": {"r²SCAN": 0.81}}, {"form": "D", "Ti": {"height_A": 0.87, "neighbours_A": {"Ru": [2.33, 2.59, 2.64, 2.65, 2.67, 2.67, 2.72, 2.74, 2.83]}, "next_atom_beyond_those_A": 3.32, "Voronoi_volume_A3": 15.6, "from_the_nearest_Ru_site_A": 0.06, "Bader_charge_e": 1.38}, "emptiest_Ru_site_before_it_was_emptied": {"height_A": 0.57, "neighbours_A": {"Ru": [2.47, 2.59, 2.6, 2.6, 2.64, 2.66, 2.71, 2.72, 2.72, 2.79]}, "next_atom_beyond_those_A": 3.33, "Voronoi_volume_A3": 14.7}, "nearest_atom_to_that_site_now_A": 2.31, "Ti_to_that_A": 2.67, "over_the_lowest_form_eV": {"r²SCAN": 1.14}}, {"form": "E", "Ti": {"height_A": 0.5, "neighbours_A": {"Ru": [2.42, 2.6, 2.62, 2.62, 2.72, 2.73, 2.76, 2.77, 2.84, 2.9]}, "next_atom_beyond_those_A": 3.2, "Voronoi_volume_A3": 15.2, "from_the_nearest_Ru_site_A": 0.14, "Bader_charge_e": 1.44}, "emptiest_Ru_site_before_it_was_emptied": {"height_A": 0.57, "neighbours_A": {"Ru": [2.43, 2.56, 2.63, 2.65, 2.65, 2.68, 2.83, 2.87, 2.91, 3.02]}, "next_atom_beyond_those_A": 3.28, "Voronoi_volume_A3": 15.6}, "nearest_atom_to_that_site_now_A": 2.36, "Ti_to_that_A": 4.12, "over_the_lowest_form_eV": {"r²SCAN": 1.42}}], "lowest_form_over_the_lowest_state_of_Ti_here_eV": {"r²SCAN": 0.99, "PBEsol": 1.02, "RPBE": 0.89}, "main_hops": [{"hop": 1, "between_forms": ["one that isn't listed", "E"], "atoms_that_move_A": [["Ru", 2.27]], "Ru_at_the_top": {"height_A": 0.78, "neighbours_A": {"Ru": [2.56, 2.57, 2.59, 2.71, 2.76, 3.0, 3.11, 3.14, 3.2]}, "next_atom_beyond_those_A": 3.31, "Voronoi_volume_A3": 18.5, "Bader_charge_e": 0.08, "moment_muB": 0.85}, "top_over_the_lowest_form_eV": {"r²SCAN": 1.98}}, {"hop": 2, "between_forms": ["one that isn't listed", "one that isn't listed"], "atoms_that_move_A": [["Ru", 2.65], ["Ru", 2.45]], "Ru_at_the_top": {"height_A": 0.05, "neighbours_A": {"Ru": [2.42, 2.49, 2.63, 2.78, 2.8, 2.89, 2.94, 3.04]}, "next_atom_beyond_those_A": 3.31, "Voronoi_volume_A3": 18.3, "Bader_charge_e": 0.04, "moment_muB": 0.72}, "top_over_the_lowest_form_eV": {"r²SCAN": 2.02}}, {"hop": 3, "between_forms": ["one that isn't listed", "one that isn't listed"], "atoms_that_move_A": [["Ru", 2.63], ["Ti", 2.38]], "Ti_at_the_top": {"height_A": 1.69, "neighbours_A": {"Ru": [2.4, 2.52, 2.53, 2.61, 2.61, 2.61, 2.64, 2.68, 2.79, 2.8]}, "next_atom_beyond_those_A": 3.61, "Voronoi_volume_A3": 13.8, "Bader_charge_e": 1.36}, "top_over_the_lowest_form_eV": {"r²SCAN": 2.02}}, {"hop": 4, "between_forms": ["E", "B"], "atoms_that_move_A": [["Ru", 2.56], ["Ti", 2.38]], "Ti_at_the_top": {"height_A": 0.43, "neighbours_A": {"Ru": [2.4, 2.61, 2.63, 2.64, 2.67, 2.77, 2.8, 2.81, 2.88, 2.88, 3.12]}, "next_atom_beyond_those_A": 3.37, "Voronoi_volume_A3": 15.3, "Bader_charge_e": 1.43}, "top_over_its_two_ends_eV": {"r²SCAN": [0.63, 1.28]}, "top_over_the_lowest_form_eV": {"r²SCAN": 2.04}}, {"hop": 5, "between_forms": ["one that isn't listed", "one that isn't listed"], "atoms_that_move_A": [["Ru", 2.67]], "Ru_at_the_top": {"height_A": 1.29, "neighbours_A": {"Ti": [2.31], "Ru": [2.43, 2.54, 2.58, 2.59, 2.83, 2.88, 2.9]}, "next_atom_beyond_those_A": 3.33, "Voronoi_volume_A3": 16.1, "Bader_charge_e": -0.21}, "top_over_the_lowest_form_eV": {"r²SCAN": 2.05}}, {"hop": 6, "between_forms": ["C", "D"], "atoms_that_move_A": [["Ru", 2.12]], "Ru_at_the_top": {"height_A": 0.67, "neighbours_A": {"Ru": [2.51, 2.56, 2.69, 2.86, 2.88, 2.92], "Ti": [2.56]}, "next_atom_beyond_those_A": 3.19, "Voronoi_volume_A3": 17.9, "Bader_charge_e": -0.17}, "top_over_its_two_ends_eV": {"r²SCAN": [1.27, 0.95]}, "top_over_the_lowest_form_eV": {"r²SCAN": 2.09}}], "lowest_route_along_[-12-1-3]": {"hops_in_a_repeat": 22, "repeat_A": {"[-12-1-3]": 5.05, "normal to [-12-1-3]": 0.0}, "highest_hop": 5, "migration_barrier_eV": {"r²SCAN": 2.05, "PBEsol": 2.22, "RPBE": 1.97}}, "lowest_route_along_the_normal_to_[-12-1-3]": {"hops_in_a_repeat": 18, "repeat_A": {"[-12-1-3]": 1.43, "normal to [-12-1-3]": 6.17}, "highest_hop": 6, "migration_barrier_eV": {"r²SCAN": 2.09, "PBEsol": 2.22, "RPBE": 1.98}}}, {"defect": "Ti as an interstitial, or on a site beside an interstitial Ru atom", "searched": {"PET-MAD": {"starts": 257, "forms": 94, "paths": 1689}, "r²SCAN": {"forms": 18, "paths": 11, "further_tops_looked_at": 25}}, "forms": [{"form": "A", "Ti": {"height_A": 0.4, "neighbours_A": {"Ru": [2.41, 2.44, 2.54, 2.62, 2.79, 2.81, 2.83, 2.9, 2.97, 2.97, 3.01]}, "next_atom_beyond_those_A": 3.29, "Voronoi_volume_A3": 14.8, "from_the_nearest_Ru_site_A": 0.52, "Bader_charge_e": 1.44}, "Ru_atom_farthest_off_a_site": {"height_A": 0.44, "neighbours_A": {"Ru": [2.31, 2.32, 2.5, 2.5, 2.54, 2.65, 2.85, 2.86], "Ti": [2.41]}, "next_atom_beyond_those_A": 3.16, "Voronoi_volume_A3": 13.1, "from_the_nearest_Ru_site_A": 1.92}, "Ti_to_that_A": 2.41, "host_atoms_well_off_their_sites": 1, "over_the_lowest_form_eV": {"r²SCAN": 0.0}}, {"form": "B", "Ti": {"height_A": 0.46, "neighbours_A": {"Ru": [2.36, 2.4, 2.58, 2.59, 2.7, 2.71, 2.74, 2.85]}, "next_atom_beyond_those_A": 3.03, "Voronoi_volume_A3": 14.5, "from_the_nearest_Ru_site_A": 0.65, "Bader_charge_e": 1.42}, "Ru_atom_farthest_off_a_site": {"height_A": 0.15, "neighbours_A": {"Ru": [2.36, 2.44, 2.45, 2.45, 2.55, 2.6, 2.66, 2.91], "Ti": [2.36]}, "next_atom_beyond_those_A": 3.21, "Voronoi_volume_A3": 13.0, "from_the_nearest_Ru_site_A": 1.76}, "Ti_to_that_A": 2.36, "host_atoms_well_off_their_sites": 1, "over_the_lowest_form_eV": {"r²SCAN": 0.09}}, {"form": "C", "Ti": {"height_A": 0.89, "neighbours_A": {"Ru": [2.31, 2.35, 2.5, 2.55, 2.62, 2.85, 2.86]}, "next_atom_beyond_those_A": 3.0, "Voronoi_volume_A3": 14.5, "from_the_nearest_Ru_site_A": 0.73, "Bader_charge_e": 1.39}, "Ru_atom_farthest_off_a_site": {"height_A": 0.17, "neighbours_A": {"Ru": [2.34, 2.43, 2.46, 2.51, 2.52, 2.58, 2.6, 2.73, 2.77]}, "next_atom_beyond_those_A": 3.41, "Voronoi_volume_A3": 13.6, "from_the_nearest_Ru_site_A": 1.59}, "Ti_to_that_A": 4.93, "host_atoms_well_off_their_sites": 2, "over_the_lowest_form_eV": {"r²SCAN": 0.1}}, {"form": "D", "Ti": {"height_A": 0.36, "neighbours_A": {"Ru": [2.35, 2.37, 2.4, 2.46, 2.57, 2.73, 2.81, 2.89]}, "next_atom_beyond_those_A": 3.13, "Voronoi_volume_A3": 14.4, "from_the_nearest_Ru_site_A": 1.32, "Bader_charge_e": 1.35}, "host_atoms_well_off_their_sites": 2, "over_the_lowest_form_eV": {"r²SCAN": 0.18}}, {"form": "E", "Ti": {"height_A": 0.93, "neighbours_A": {"Ru": [2.48, 2.49, 2.5, 2.52, 2.53, 2.71, 2.71, 2.75, 2.83, 2.91]}, "next_atom_beyond_those_A": 3.13, "Voronoi_volume_A3": 13.8, "from_the_nearest_Ru_site_A": 0.4, "Bader_charge_e": 1.41}, "Ru_atom_farthest_off_a_site": {"height_A": 0.49, "neighbours_A": {"Ru": [2.28, 2.39, 2.39, 2.47, 2.48, 2.72, 2.77, 2.78], "Ti": [2.52]}, "next_atom_beyond_those_A": 3.37, "Voronoi_volume_A3": 13.0, "from_the_nearest_Ru_site_A": 1.92}, "Ti_to_that_A": 2.52, "host_atoms_well_off_their_sites": 1, "over_the_lowest_form_eV": {"r²SCAN": 0.33}}, {"form": "F", "Ti": {"height_A": 0.03, "neighbours_A": {"Ru": [2.31, 2.36, 2.4, 2.63, 2.74, 2.75, 2.9]}, "next_atom_beyond_those_A": 2.96, "Voronoi_volume_A3": 14.7, "from_the_nearest_Ru_site_A": 1.17, "Bader_charge_e": 1.4}, "Ru_atom_farthest_off_a_site": {"height_A": 0.76, "neighbours_A": {"Ru": [2.28, 2.39, 2.52, 2.54], "Ti": [2.4]}, "next_atom_beyond_those_A": 2.8, "Voronoi_volume_A3": 13.6, "from_the_nearest_Ru_site_A": 1.33}, "Ti_to_that_A": 2.4, "host_atoms_well_off_their_sites": 2, "over_the_lowest_form_eV": {"r²SCAN": 0.84}}], "lowest_form_over_the_lowest_state_of_Ti_here_eV": {"r²SCAN": 1.46, "PBEsol": 1.46, "RPBE": 1.34}, "main_hops": [{"hop": 1, "between_forms": ["D", "F"], "atoms_that_move_A": [["Ti", 2.75], ["Ru", 1.3], ["Ru", 1.25], ["Ru", 0.87], ["Ru", 0.85]], "Ti_at_the_top": {"height_A": 0.15, "neighbours_A": {"Ru": [2.19, 2.29, 2.39, 2.56, 2.66, 2.72, 2.73, 2.75]}, "next_atom_beyond_those_A": 3.03, "Voronoi_volume_A3": 13.6, "Bader_charge_e": 1.28}, "top_over_its_two_ends_eV": {"r²SCAN": [1.1, 0.43]}, "top_over_the_lowest_form_eV": {"r²SCAN": 1.27}}, {"hop": 2, "between_forms": ["one that isn't listed", "A"], "atoms_that_move_A": [["Ru", 2.42], ["Ru", 1.61], ["Ru", 1.21]], "Ru_at_the_top": {"height_A": 0.46, "neighbours_A": {"Ru": [2.27, 2.28, 2.34, 2.54, 2.6, 2.72], "Ti": [2.45]}, "next_atom_beyond_those_A": 3.04, "Voronoi_volume_A3": 13.5, "Bader_charge_e": -0.21}, "top_over_the_lowest_form_eV": {"r²SCAN": 1.48}}, {"hop": 3, "between_forms": ["E", "C"], "atoms_that_move_A": [["Ru", 2.72], ["Ru", 2.12], ["Ru", 1.15], ["Ti", 1.12]], "Ti_at_the_top": {"height_A": 1.04, "neighbours_A": {"Ru": [2.4, 2.47, 2.55, 2.62, 2.62, 2.67, 2.67, 2.75, 2.75, 2.85, 2.91]}, "next_atom_beyond_those_A": 3.4, "Voronoi_volume_A3": 13.6, "Bader_charge_e": 1.38}, "top_over_its_two_ends_eV": {"r²SCAN": [1.22, 1.44]}, "top_over_the_lowest_form_eV": {"r²SCAN": 1.54}}], "lowest_route_along_[-12-1-3]": {"hops_in_a_repeat": 3, "repeat_A": {"[-12-1-3]": 5.05, "normal to [-12-1-3]": 0.0}, "highest_hop": 1, "migration_barrier_eV": {"r²SCAN": 1.27, "PBEsol": 1.35, "RPBE": 1.26}}, "lowest_route_along_the_normal_to_[-12-1-3]": {"highest_hop": 3, "migration_barrier_eV": {"r²SCAN": 1.54, "PBEsol": 1.59, "RPBE": 1.44}}}], "result": {"in the perfect crystal": {"carried_in_r²SCAN_by": "Ti in place of Ru, with one Ru vacancy", "activation_energy_eV": {"r²SCAN": 5.06, "PBEsol": 5.33, "RPBE": 4.73}}, "along [-12-1-3]": {"carried_in_r²SCAN_by": "Ti as an interstitial, or on a site beside an interstitial Ru atom", "activation_energy_eV": {"r²SCAN": 2.73, "PBEsol": 2.8, "RPBE": 2.6}}, "along the normal to [-12-1-3]": {"carried_in_r²SCAN_by": "Ti as an interstitial, or on a site beside an interstitial Ru atom", "activation_energy_eV": {"r²SCAN": 3.0, "PBEsol": 3.05, "RPBE": 2.78}}, "segregation_energy_eV_negative_if_bound": {"r²SCAN": -0.5, "PBEsol": -0.53, "RPBE": -0.48}, "easiest_top_over_the_lowest_state_in_the_perfect_crystal_eV": {"r²SCAN": 2.24, "PBEsol": 2.27, "RPBE": 2.12}, "easiest_direction_less_the_perfect_crystal_eV": {"r²SCAN": -2.33, "PBEsol": -2.52, "RPBE": -2.13}, "agreement": "The methods agree on the sign. In r²SCAN, PBEsol and RPBE the activation energy is lower along the boundary. They span 0.39 eV, or 15% of the largest.", "with_the_segregation_energy_counted": {"about": "That difference plus the segregation energy is the change in the activation energy of the flux of Ti, while it's dilute and in equilibrium with the perfect crystal. A strongly bound one soon fills its sites, and then gains less.", "easiest_direction_less_the_perfect_crystal_eV": {"r²SCAN": -2.82, "PBEsol": -3.05, "RPBE": -2.61}, "agreement": "The methods agree on the sign. In r²SCAN, PBEsol and RPBE that flux has a lower activation energy along the boundary. They span 0.44 eV, or 14% of the largest."}, "log10_rates": {"about": "The common logarithm of (kT/h) exp(−E/kT), per second, with that activation energy as E. The prefactor is assumed, and entropies and correlation are left out, so it may be off by a few powers of ten.", "at_100_C": {"easiest direction": {"r²SCAN": -24.0, "PBEsol": -24.9, "RPBE": -22.2, "spread": 2.7}, "perfect crystal": {"r²SCAN": -55.4, "PBEsol": -59.1, "RPBE": -51.0, "spread": 8.1}}, "at_400_C": {"easiest direction": {"r²SCAN": -7.3, "PBEsol": -7.8, "RPBE": -6.3, "spread": 1.5}, "perfect crystal": {"r²SCAN": -24.7, "PBEsol": -26.8, "RPBE": -22.3, "spread": 4.5}}}}, "structures": {"of": "Ti as an interstitial, or on a site beside an interstitial Ru atom, at the boundary, relaxed in r²SCAN", "cell_A": [[8.6692, 6.1701, 0.0], [-6.474, 6.1701, 0.0], [0.0, 0.0, 24.8674]], "boundary_at_z_A": 12.43, "symbols": "Ru Ru Ru Ru Ru Ru Ru Ru Ru Ru Ru Ru Ru Ru Ru Ru Ru Ru Ru Ru Ru Ru Ru Ru Ru Ru Ru Ru Ru Ru Ru Ru Ru Ru Ru Ru Ru Ru Ru Ru Ru Ru Ru Ru Ru Ru Ru Ru Ru Ru Ru Ru Ru Ru Ru Ru Ru Ru Ru Ru Ru Ru Ru Ru Ru Ru Ru Ru Ru Ru Ru Ru Ru Ru Ru Ru Ru Ru Ru Ru Ru Ru Ru Ru Ru Ru Ru Ru Ru Ru Ru Ru Ru Ru Ru Ru Ru Ru Ru Ru Ru Ru Ru Ru Ru Ru Ru Ru Ru Ru Ru Ru Ru Ru Ru Ru Ru Ru Ru Ru Ru Ru Ru Ru Ru Ru Ru Ru Ru Ru Ru Ru Ru Ru Ru Ru Ru Ru Ru Ru Ru Ru Ru Ru Ru Ru Ru Ru Ru Ru Ru Ru Ru Ru Ru Ru Ru Ru Ru Ru Ru Ru Ru Ru Ru Ru Ru Ru Ti", "lowest_form_A": [[4.06, 0.1, 0.57], [3.13, 2.56, 0.91], [-0.53, 4.72, 1.59], [0.55, 2.3, 1.69], [1.62, 5.29, 23.46], [2.69, 2.96, 23.52], [0.23, 3.25, 24.3], [1.37, 0.72, 24.65], [2.63, 6.27, 0.57], [1.7, 8.73, 0.91], [-1.96, 10.88, 1.59], [-0.88, 8.47, 1.69], [0.19, 11.46, 23.46], [1.26, 9.12, 23.52], [-1.19, 9.42, 24.3], [-0.06, 6.89, 24.65], [7.68, 6.27, 0.57], [6.75, 8.73, 0.91], [3.09, 10.88, 1.59], [4.17, 8.47, 1.69], [5.24, 11.46, 23.46], [6.31, 9.12, 23.52], [3.86, 9.42, 24.3], [4.99, 6.89, 24.65], [2.04, 4.41, 2.39], [2.36, 0.62, 2.5], [4.89, 0.36, 3.24], [3.81, 2.76, 3.46], [1.29, 2.46, 4.14], [0.2, 4.86, 4.23], [2.72, 4.58, 4.97], [3.08, 0.8, 5.12], [0.56, 0.51, 5.83], [-0.52, 2.93, 5.99], [2.02, 2.62, 6.71], [0.94, 5.03, 6.83], [3.48, 4.75, 7.59], [3.82, 0.98, 7.72], [1.3, 0.69, 8.45], [0.22, 3.09, 8.56], [2.77, 2.78, 9.27], [1.67, 5.14, 9.41], [-0.89, 4.91, 10.15], [4.53, 1.12, 10.34], [2.01, 0.92, 11.02], [0.96, 3.29, 11.05], [3.43, 2.95, 11.86], [2.27, 5.46, 12.16], [0.31, 7.84, 12.87], [0.6, 3.45, 13.39], [4.18, 1.47, 14.04], [3.04, 3.88, 14.15], [1.59, 1.71, 14.9], [1.24, 5.52, 14.98], [-1.3, 5.78, 15.72], [-0.21, 3.4, 15.94], [2.3, 3.71, 16.62], [3.41, 1.31, 16.73], [0.9, 1.59, 17.46], [0.53, 5.36, 17.61], [3.06, 5.66, 18.33], [4.12, 3.25, 18.51], [1.6, 3.55, 19.2], [2.69, 1.13, 19.34], [0.17, 1.42, 20.09], [-0.2, 5.19, 20.22], [2.33, 5.49, 20.94], [3.42, 3.07, 21.06], [0.87, 3.37, 21.74], [2.01, 0.99, 21.99], [4.54, 1.27, 22.72], [-0.89, 5.06, 22.81], [0.61, 10.58, 2.39], [0.94, 6.79, 2.5], [3.47, 6.53, 3.25], [2.38, 8.93, 3.46], [-0.14, 8.63, 4.14], [-1.23, 11.04, 4.24], [1.3, 10.75, 4.97], [1.66, 6.97, 5.11], [-0.87, 6.68, 5.81], [-1.94, 9.1, 5.99], [0.59, 8.8, 6.7], [-0.48, 11.21, 6.85], [2.04, 10.93, 7.59], [2.41, 7.15, 7.71], [-0.16, 6.84, 8.37], [-1.21, 9.27, 8.58], [1.36, 8.99, 9.23], [0.22, 11.37, 9.49], [-2.31, 11.07, 10.24], [3.16, 7.28, 10.28], [0.68, 6.99, 10.75], [-0.45, 9.41, 11.03], [2.14, 9.15, 11.78], [0.82, 11.59, 12.19], [-1.87, 12.3, 12.99], [-1.01, 9.88, 13.45], [2.65, 7.61, 14.09], [1.62, 10.04, 14.13], [0.12, 7.96, 15.17], [-0.19, 11.73, 14.99], [-2.73, 12.0, 15.73], [-1.66, 9.61, 15.99], [0.9, 9.87, 16.65], [2.0, 7.47, 16.8], [-0.56, 7.76, 17.57], [-0.89, 11.55, 17.61], [1.64, 11.84, 18.33], [2.72, 9.42, 18.49], [0.18, 9.72, 19.21], [1.27, 7.3, 19.37], [-1.26, 7.59, 20.12], [-1.63, 11.37, 20.23], [0.91, 11.66, 20.94], [2.0, 9.24, 21.05], [-0.56, 9.54, 21.74], [0.58, 7.16, 22.0], [3.12, 7.45, 22.72], [-2.32, 11.23, 22.82], [5.65, 10.58, 2.39], [5.98, 6.79, 2.5], [8.52, 6.53, 3.25], [7.43, 8.93, 3.46], [4.91, 8.63, 4.14], [3.82, 11.04, 4.24], [6.34, 10.74, 4.97], [6.7, 6.97, 5.12], [4.18, 6.68, 5.83], [3.1, 9.1, 6.0], [5.64, 8.79, 6.7], [4.55, 11.21, 6.85], [7.08, 10.92, 7.57], [7.46, 7.15, 7.73], [4.93, 6.86, 8.44], [3.85, 9.28, 8.56], [6.4, 8.98, 9.24], [5.26, 11.37, 9.49], [2.72, 11.1, 10.21], [8.16, 7.3, 10.33], [5.66, 7.07, 11.01], [4.62, 9.4, 11.05], [7.08, 9.12, 11.83], [5.72, 11.55, 12.19], [3.16, 12.24, 13.01], [4.09, 9.76, 13.37], [7.75, 7.59, 14.06], [6.67, 9.98, 14.13], [5.19, 7.92, 14.88], [4.88, 11.69, 14.96], [2.33, 11.96, 15.73], [3.41, 9.57, 15.93], [5.94, 9.87, 16.63], [7.04, 7.47, 16.73], [4.52, 7.77, 17.46], [4.15, 11.54, 17.6], [6.67, 11.82, 18.32], [7.76, 9.41, 18.48], [5.23, 9.72, 19.19], [6.32, 7.31, 19.35], [3.79, 7.59, 20.09], [3.42, 11.37, 20.22], [5.95, 11.66, 20.93], [7.04, 9.24, 21.05], [4.5, 9.54, 21.73], [5.63, 7.16, 21.98], [8.16, 7.44, 22.71], [2.73, 11.23, 22.81], [-0.61, 5.61, 12.84]], "top_of_the_easiest_route_A": [[4.06, 0.1, 0.57], [3.13, 2.56, 0.91], [-0.53, 4.72, 1.59], [0.55, 2.3, 1.69], [1.62, 5.29, 23.46], [2.69, 2.96, 23.52], [0.23, 3.25, 24.3], [1.37, 0.72, 24.65], [2.63, 6.27, 0.57], [1.7, 8.73, 0.91], [-1.96, 10.88, 1.59], [-0.88, 8.47, 1.69], [0.19, 11.46, 23.46], [1.26, 9.12, 23.52], [-1.19, 9.42, 24.3], [-0.06, 6.89, 24.65], [7.68, 6.27, 0.57], [6.75, 8.73, 0.91], [3.09, 10.88, 1.59], [4.17, 8.47, 1.69], [5.24, 11.46, 23.46], [6.31, 9.12, 23.52], [3.86, 9.42, 24.3], [4.99, 6.89, 24.65], [2.02, 4.41, 2.38], [2.34, 0.62, 2.49], [4.86, 0.36, 3.23], [3.78, 2.75, 3.45], [1.25, 2.46, 4.13], [0.16, 4.86, 4.23], [2.67, 4.58, 4.96], [3.03, 0.8, 5.1], [0.5, 0.51, 5.83], [-0.58, 2.93, 5.98], [1.94, 2.63, 6.69], [0.87, 5.03, 6.86], [3.39, 4.76, 7.58], [3.73, 0.98, 7.63], [1.22, 0.68, 8.43], [0.1, 3.1, 8.51], [2.63, 2.79, 9.2], [1.52, 5.19, 9.49], [-1.0, 4.89, 10.2], [4.42, 1.08, 10.08], [1.91, 0.89, 11.0], [0.68, 3.19, 11.0], [2.96, 3.6, 11.7], [2.03, 5.84, 12.44], [-0.44, 5.98, 13.18], [0.66, 3.6, 13.35], [4.28, 1.45, 14.47], [3.21, 3.9, 14.15], [1.67, 1.75, 14.9], [1.35, 5.53, 15.03], [-1.17, 5.75, 15.82], [-0.1, 3.4, 15.93], [2.41, 3.71, 16.64], [3.46, 1.29, 16.86], [0.96, 1.6, 17.48], [0.62, 5.36, 17.65], [3.14, 5.66, 18.34], [4.21, 3.24, 18.51], [1.67, 3.55, 19.21], [2.74, 1.13, 19.38], [0.21, 1.42, 20.1], [-0.16, 5.19, 20.23], [2.38, 5.49, 20.94], [3.46, 3.07, 21.06], [0.9, 3.37, 21.74], [2.03, 0.99, 22.0], [4.56, 1.27, 22.72], [-0.88, 5.06, 22.82], [0.59, 10.58, 2.38], [0.92, 6.79, 2.5], [3.44, 6.53, 3.24], [2.36, 8.93, 3.46], [-0.18, 8.63, 4.14], [-1.27, 11.04, 4.23], [1.25, 10.75, 4.96], [1.61, 6.97, 5.11], [-0.91, 6.68, 5.81], [-2.0, 9.1, 5.98], [0.53, 8.8, 6.7], [-0.55, 11.22, 6.84], [1.96, 10.92, 7.59], [2.33, 7.15, 7.73], [-0.18, 6.84, 8.39], [-1.3, 9.25, 8.54], [1.23, 8.98, 9.28], [0.14, 11.37, 9.44], [-2.35, 11.13, 10.09], [2.98, 7.29, 10.31], [0.4, 7.1, 11.01], [-0.58, 9.48, 11.06], [1.89, 9.07, 11.9], [0.82, 11.63, 12.24], [-1.82, 12.17, 13.06], [-0.74, 9.78, 13.42], [2.81, 7.64, 14.12], [1.74, 10.06, 14.17], [0.3, 7.91, 14.92], [-0.08, 11.74, 15.0], [-2.61, 11.99, 15.74], [-1.52, 9.6, 15.97], [0.98, 9.89, 16.64], [2.08, 7.48, 16.75], [-0.45, 7.76, 17.49], [-0.81, 11.55, 17.63], [1.7, 11.83, 18.33], [2.78, 9.41, 18.5], [0.24, 9.72, 19.2], [1.32, 7.3, 19.36], [-1.21, 7.58, 20.1], [-1.58, 11.37, 20.23], [0.95, 11.66, 20.94], [2.03, 9.24, 21.06], [-0.53, 9.54, 21.74], [0.61, 7.16, 21.99], [3.13, 7.44, 22.72], [-2.31, 11.23, 22.82], [5.64, 10.58, 2.38], [5.96, 6.79, 2.5], [8.49, 6.53, 3.24], [7.4, 8.93, 3.46], [4.87, 8.63, 4.14], [3.78, 11.03, 4.23], [6.3, 10.74, 4.96], [6.65, 6.97, 5.11], [4.13, 6.68, 5.83], [3.05, 9.1, 5.99], [5.57, 8.8, 6.71], [4.48, 11.2, 6.85], [6.99, 10.92, 7.58], [7.38, 7.14, 7.72], [4.84, 6.88, 8.43], [3.74, 9.26, 8.56], [6.28, 8.96, 9.26], [5.14, 11.34, 9.49], [2.63, 11.07, 10.24], [8.05, 7.27, 10.33], [5.53, 7.02, 11.0], [4.47, 9.38, 11.06], [6.92, 9.04, 11.9], [5.81, 11.5, 12.17], [3.24, 12.22, 13.04], [4.19, 9.75, 13.38], [7.85, 7.64, 14.07], [6.78, 10.07, 14.13], [5.29, 7.92, 14.88], [4.94, 11.71, 14.99], [2.43, 11.99, 15.74], [3.52, 9.59, 15.97], [6.04, 9.87, 16.61], [7.12, 7.47, 16.73], [4.6, 7.77, 17.47], [4.23, 11.54, 17.62], [6.75, 11.81, 18.36], [7.82, 9.41, 18.49], [5.29, 9.72, 19.2], [6.37, 7.31, 19.35], [3.84, 7.58, 20.1], [3.46, 11.37, 20.23], [5.99, 11.66, 20.95], [7.08, 9.24, 21.06], [4.52, 9.54, 21.74], [5.65, 7.16, 21.99], [8.18, 7.44, 22.72], [2.74, 11.23, 22.82], [4.22, 1.65, 12.29]]}, "notes_on_the_results": {"doubts": ["For Ti as an interstitial, or on a site beside an interstitial Ru atom, at the boundary: its highest hop along [-12-1-3] moves 5 atoms at once, by 7.0 Å in all, in a cell only 8.9 Å wide, so its barrier may depend on that width.", "For Ti as an interstitial, or on a site beside an interstitial Ru atom, at the boundary: its highest hop along the normal to [-12-1-3] moves 4 atoms at once, by 7.1 Å in all, in a cell only 8.9 Å wide, so its barrier may depend on that width."]}, "run_times": ["search for forms and paths on the learned potential PET-MAD, 28 runs (95 to 169 atoms): 2 to 3,744 s each on 8 vCPUs (AMD EPYC, Intel Xeon).", "search for forms and paths on the learned potential PET-MAD, 2 runs (167 to 169 atoms): 2,665 to 6,526 s each on 16 vCPUs (Intel Xeon).", "force constants on the learned potential PET-MAD, from which DFT's optimiser starts, 28 runs (167 to 169 atoms): 45 to 402 s each on 8 vCPUs (AMD EPYC, Intel Xeon).", "r²SCAN relaxations of forms, paths and saddles in the DFT code, 37 runs (167 to 169 atoms): 12 to 200 s each on one H100.", "r²SCAN single point, with a search for lower electronic states, in the DFT code, 21 runs (167 to 169 atoms): 62 to 84 s each on one H100.", "PBEsol stresses of the perfect crystal, for its lattice, in the DFT code (2 atoms): 13 s on 16 vCPUs (AMD EPYC).", "PBEsol single point, with a search for lower electronic states, in the DFT code, 8 runs (167 to 169 atoms): 29 to 40 s each on one H100.", "RPBE stresses of the perfect crystal, for its lattice, in the DFT code (2 atoms): 13 s on 16 vCPUs (AMD EPYC).", "RPBE single point, with a search for lower electronic states, in the DFT code, 8 runs (167 to 169 atoms): 28 to 37 s each on one H100.", "r²SCAN single point, with a search for lower electronic states, in the DFT code (168 atoms): 60 s on one H200.", "PBEsol single point, with a search for lower electronic states, in the DFT code (168 atoms): 29 s on one H200.", "RPBE single point, with a search for lower electronic states, in the DFT code (168 atoms): 27 s on one H200.", "r²SCAN relaxations of forms, paths and saddles in the DFT code, 9 runs (95 to 96 atoms): 154 to 900 s each on 8 vCPUs (AMD EPYC).", "r²SCAN single point, with a search for lower electronic states, in the DFT code, 8 runs (95 to 96 atoms): 522 to 679 s each on 8 vCPUs (AMD EPYC).", "PBEsol single point, with a search for lower electronic states, in the DFT code, 4 runs (95 to 96 atoms): 238 to 292 s each on 8 vCPUs (AMD EPYC).", "RPBE single point, with a search for lower electronic states, in the DFT code, 4 runs (95 to 96 atoms): 251 to 328 s each on 8 vCPUs (AMD EPYC)."]}